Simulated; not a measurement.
{"solid": "TaN", "about": "A crystal that was tested as a rival to conductors in their atomic layer deposition. It may be unstable, or no solid at these temperatures. It was relaxed from 2 structures of databases, of which the lowest goes on, with no shaking. No other forms were searched, so this needn't be the lowest or the usual one.", "method": "Plane-wave PAW DFT, with no Hubbard U or spin–orbit coupling. rev-vdW-DF2 made the structures, and the other functionals are single points on those. Each energy had a search for lower electronic states, and is extrapolated to no smearing. optB88-vdW is close kin to rev-vdW-DF2, so their agreement shows little, and RPBE has no dispersion, which leaves layered and molecular crystals strained or unbound. Every functional's thermal terms come from rev-vdW-DF2's harmonic phonons (by phonopy), at a fixed volume, with no electronic, magnetic or configurational entropy. Melting, sublimation and other changes of phase are ignored.", "lab_check": "This sort of solid hasn't been checked against measurements here.", "formation_in_eV_an_atom": {"from": "solid Ta and N₂ as an ideal gas at 1 bar", "static_energy": {"rev-vdW-DF2": -1.317, "r²SCAN+rVV10": -1.423, "optB88-vdW": -1.334, "RPBE": -0.985}, "agreement_on_that": "The methods agree on the sign, and range over 0.44 eV an atom, or 35% of their mean.", "enthalpy_at_298_K": {"rev-vdW-DF2": -1.312, "r²SCAN+rVV10": -1.417, "optB88-vdW": -1.328, "RPBE": -0.98}, "free_energy_at_200_°C": {"rev-vdW-DF2": -1.065, "r²SCAN+rVV10": -1.171, "optB88-vdW": -1.082, "RPBE": -0.733}, "free_energy_at_300_°C": {"rev-vdW-DF2": -1.014, "r²SCAN+rVV10": -1.119, "optB88-vdW": -1.031, "RPBE": -0.682}, "free_energy_at_400_°C": {"rev-vdW-DF2": -0.963, "r²SCAN+rVV10": -1.068, "optB88-vdW": -0.98, "RPBE": -0.631}}, "in_rev-vdW-DF2": {"space_group": "P-62m (189)", "volume_in_Å³_an_atom": 11.41, "shortest_distances_in_Å": {"N–N": 2.779, "N–Ta": 2.046, "Ta–Ta": 2.913}, "structure": {"cell": {"a_Å": 5.21, "b_Å": 5.21, "c_Å": 2.913, "alpha": 90.0, "beta": 90.0, "gamma": 120.0}, "fractional_positions": "Ta 0.0000 0.0000 0.0000; Ta 0.3333 0.6667 0.5000; Ta 0.6667 0.3333 0.5000; N 0.3927 0.0000 0.0000; N 0.6073 0.6073 0.0000; N 0.0000 0.3927 0.0000"}, "other_forms": [{"space_group": "P-6m2 (187)", "higher_by_eV_an_atom": 0.012}], "phonons": {"atoms_in_the_supercell": 54, "highest_in_cm⁻¹_with_no_LO–TO_splitting": 696, "zero_point_energy_in_eV_an_atom": 0.073, "entropy_at_298_K_in_J/K_a_mole_of_formula_units": 37.1}}, "run_times": ["rev-vdW-DF2 relaxation of a crystal, 2 runs (2 to 6 atoms): 5 to 8 s each on 16 vCPUs (AMD EPYC).", "rev-vdW-DF2 single point, with a search for lower electronic states, 2 runs (2 to 6 atoms): 7 to 17 s each on 16 vCPUs (AMD EPYC).", "r²SCAN+rVV10 single point, with a search for lower electronic states (6 atoms): 20 s on 16 vCPUs (AMD EPYC).", "optB88-vdW single point, with a search for lower electronic states (6 atoms): 16 s on 16 vCPUs (AMD EPYC).", "RPBE single point, with a search for lower electronic states (6 atoms): 11 s on 16 vCPUs (AMD EPYC).", "rev-vdW-DF2 forces for phonopy's finite displacements, in the DFT code (54 atoms): 120 s on 16 vCPUs (AMD EPYC)."]}